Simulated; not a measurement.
{"formula": "Rb3IrF8", "space_group": "P6_3mc", "property": "orbital make-up of the electronic states", "method": {"name": "r²SCAN, with Löwdin's projections of the states", "program": "our DFT code", "known_error": "In our tests on 61 crystals, our DFT code and VASP agreed within 0.05 eV on a centre and 1 point on a share nine times in ten, but another choice of orbitals often changes a share by 10 to 60% of itself, and typically moves a centre by 0.1 eV, or by 0.3 for an early metal's d and 0.7 for a metal's p."}, "notes": ["Our DFT code projects the states on free atoms' orbitals, made orthogonal by Löwdin's method, and our own script averages over energy, so counts and shares are approximate.", "A shell's centre is the mean energy of the middle 80% of its filled states, over all its element's atoms, and its marks are the means around their 10% and 90% points. Its count includes its share of the bonds, so a formally empty shell has one too.", "What a shell has below the lowest energy that is counted, as in the 2s bands of N, O and F, is left out, so its count can be short.", "Energies are from the valence-band top, and states are counted down to −12 eV, or −17 for Rb 4p. A shell may have gaps between its marks, so its centre is a mean and needn't be a level. Weight in a distant band can pull a mark far out, and the centre too.", "The shares of the highest filled and the lowest empty state are means over any states that are degenerate with them. Those within 0.3 eV can differ, since a flatter band nearby can outweigh that state.", "The rest of the states lies in shells that aren't named, such as most elements' outer s, or in no orbital, as between the atoms. Most metals' empty p shells aren't projected on, so their neighbours' counts and shares take in part of that weight.", "These states are calculated without spin–orbit coupling, which would split Ir 5d and Rb 4p.", "The remaining notes are on the crystal's structure and ground state.", "In our tests on compounds of Rh, Ir, Pd, Pt or Au with oxygen or a halogen, the gap in r²SCAN was typically 30 to 50% narrower than HSE06's, which may itself be too wide."], "values": {"filled_shells": {"Rb 4p": {"electrons_per_atom": 6.0, "centre_eV": -8.08, "lower_mark_eV": -8.3, "upper_mark_eV": -7.6}, "Ir 5d": {"electrons_per_atom": 6.1, "centre_eV": -3.89, "lower_mark_eV": -6.5, "upper_mark_eV": 0.0}, "F 2p": {"electrons_per_atom": 5.6, "centre_eV": -3.26, "lower_mark_eV": -6.2, "upper_mark_eV": -0.6}}, "shares_within_0.3_eV_of_the_valence_band_top_percent": {"Ir 5d": 50, "F 2p": 48, "the rest": 2}, "shares_within_0.3_eV_of_the_conduction_band_bottom_percent": {"Ir 5d": 57, "F 2p": 40, "the rest": 3}, "shares_of_the_highest_filled_state_percent": {"Ir 5d": 58, "F 2p": 41, "the rest": 2}, "shares_of_the_lowest_empty_state_percent": {"Ir 5d": 57, "F 2p": 40, "the rest": 4}}, "structure": {"cell": {"a": 8.529, "c": 6.555}, "sites": [["Rb", "6c", 0.1558, 0.8442, 0], ["Ir", "2b", "1/3", "2/3", 0.4879], ["F", "2a", 0, 0, 0.2543], ["F", "2b", "1/3", "2/3", 0.784], ["F", "6c", 0.2061, 0.7939, 0.5774], ["F", "6c", 0.4362, 0.5638, 0.3066]], "relaxed_in": "r²SCAN", "starting_structure": "a guess, made by putting other elements into another crystal's structure, and relaxing or resizing it with learned potentials"}, "ground_state": {"method": "r²SCAN", "program": "our DFT code", "energy_above_hull_meV_per_atom": 0, "magnetic_order": "none"}, "notes_on_the_results": {"notes": ["The highest energy at which Rb 4p holds most of the states is −7.82 eV, and the next band begins 1.20 eV above that."]}, "run_times": {"this_property": ["Our DFT code, r²SCAN single point with density of states (24 atoms, 4×4×4 k-mesh, 576-point k-mesh for the density of states): 36 s on 16 vCPUs (AMD EPYC)."]}}